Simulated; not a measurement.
{"property": "wetting of a surface by a metal: the energies of its first pseudomorphic layers", "metal": "Hf", "substrate": "bare TiN(100)", "series": ["Whole layers on bare TiN(100), by the metal", "Whole layers of Hf, by the substrate"], "slab": "The slab was cut from the bulk crystal, with 8 atomic layers. The lowest 2 are held at the bulk's places. Its cell has 16 atoms. ", "method": "Plane-wave PAW DFT, with a dipole correction, a 16×16 k-mesh shifted off Γ and 0.15 eV of Gaussian smearing, from which the energies are extrapolated to none. r²SCAN+rVV10 (cutoff 510 eV) chose the structures. PBEsol (510 eV), rev-vdW-DF2 (510 eV) and RPBE (510 eV) relaxed those again wherever they give a value, with no wider search. All are on r²SCAN+rVV10's lattice. In the DFT code each final energy had a search for lower electronic states with collinear spins, which doesn't try every magnetic order. There is no spin–orbit, zero-point or thermal term, and no vibrations were calculated. The free atom is in each method's lowest state, which needn't be the real atom's.", "search": "Each layer has one atom in the face's smallest cell. It was relaxed from several symmetric places on each of the lowest stacks so far. Each method then relaxed the best again from a shifted start with no symmetry, while the other places may be saddles. The face's smallest cell allows nothing with a longer period, such as a slightly denser or looser layer, a dislocation, a ripple, or an alloy or antiferromagnetic order within a layer, any of which could lie lower. The clean face is unreconstructed too, which favours wetting where the real one reconstructs.", "definitions": "A layer's energy is the best stack's with it less the best without it, for each atom, over the unstrained bulk metal. If the first is negative, a whole layer is lower than large islands on this bare surface, so the metal wets it in equilibrium. If it's positive, this pseudomorphic layer alone doesn't wet.", "known_errors": "This method missed our own mark against measurements. In r²SCAN+rVV10 the first layer's sign gave the observed growth in 29 of 35 pairs, and wrongly said 'wets' in 1 and 'does not wet' in 5, while guessing that metals alone are wetted gets 29. Most of the latter misses are cobalt's. Real growth needn't be in equilibrium, and no nitride or carbide was among those pairs. On twelve of their own faces, metals' layers, which should be zero, were within 0.04 eV of it (about 1% of their cohesive energies). The smallest cell can hold a layer that isn't stable. ", "layers'_energies_over_the_bulk_metal_eV": {"layer 1": {"r²SCAN+rVV10": 0.18, "PBEsol": 0.16, "rev-vdW-DF2": 0.17, "RPBE": 0.4}, "layer 2": {"r²SCAN+rVV10": 0.01, "PBEsol": -0.01, "rev-vdW-DF2": 0.0, "RPBE": 0.05}, "layer 3": {"r²SCAN+rVV10": 0.13, "PBEsol": 0.06, "rev-vdW-DF2": 0.07, "RPBE": 0.12}}, "agreement_on_the_sign": {"layer 1": "all 4 methods agree", "layer 2": "too close to tell, as a value is within 0.04 eV of zero", "layer 3": "all 4 methods agree"}, "first_layer's_change_of_the_surface_energy_J_per_m2": {"r²SCAN+rVV10": 0.33, "PBEsol": 0.29, "rev-vdW-DF2": 0.3, "RPBE": 0.72}, "first_layer's_binding_against_free_atoms_eV": {"r²SCAN+rVV10": 6.5, "PBEsol": 6.9, "rev-vdW-DF2": 6.31, "RPBE": 5.49}, "free_atom's_unpaired_electrons": {"r²SCAN+rVV10": 2.0, "PBEsol": 2.0, "rev-vdW-DF2": 2.0, "RPBE": 2.0}, "bulk_metal_cohesive_energy_eV": {"r²SCAN+rVV10": 6.69, "PBEsol": 7.06, "rev-vdW-DF2": 6.48, "RPBE": 5.89}, "in_r²SCAN+rVV10": {"surface_cell_ang": [[2.485, -1.657], [1.657, 2.485]], "bulk_metal": "hcp, with a = 3.186 Å and c = 5.025 Å", "principal_strains_of_the_layers_percent": {"against fcc (100) at the same volume per atom": [-5.2, -5.2]}, "clean_slab": {"work_function_eV": 2.85}, "with 1 layer": {"neighbours_beneath_from_the_first_layer_up": ["1 N at 2.14 Å, and straight above N at a depth of 2.14 Å"], "top_layer's_other_places_over_this_one_eV": {"2 N at 2.47 Å and 2 Ti at 2.80 Å": 1.23}, "bader_charges_from_the_first_layer_up_e": [0.32], "Hirshfeld_moments_from_the_first_layer_up_muB": [0.69], "top_layer's_d_band_centre_within_-10_to_8_eV_of_the_Fermi_level_eV": 1.65, "work_function_eV": 4.18, "atoms_ang": ["Ti 0.000 0.000 2.000", "N 2.071 0.414 2.000", "N 0.000 0.000 4.112", "Ti 2.071 0.414 4.112", "Ti 0.000 0.000 6.220", "N 2.071 0.414 6.234", "N 0.000 0.000 8.317", "Ti 2.071 0.414 8.367", "Ti 0.000 0.000 10.435", "N 2.071 0.414 10.453", "N 0.000 0.000 12.566", "Ti 2.071 0.414 12.527", "Ti 0.000 0.000 14.708", "N 2.071 0.414 14.659", "Ti 2.071 0.414 16.728", "N 0.000 0.000 16.793", "Hf 0.000 0.000 18.936"]}, "with 2 layers": {"neighbours_beneath_from_the_first_layer_up": ["1 N at 2.23 Å, and straight above N at a depth of 2.23 Å", "4 Hf at 3.02 Å, and straight above Ti at a depth of 4.55 Å"], "Hirshfeld_moments_from_the_first_layer_up_muB": [0.02, -0.58], "top_layer's_d_band_centre_within_-10_to_8_eV_of_the_Fermi_level_eV": 1.73, "work_function_eV": 4.28, "atoms_ang": ["Ti 0.000 0.000 2.000", "N 2.071 0.414 2.000", "N 0.000 0.000 4.112", "Ti 2.071 0.414 4.112", "Ti -0.001 0.000 6.235", "N 2.070 0.414 6.231", "N -0.002 -0.001 8.324", "Ti 2.070 0.414 8.363", "Ti -0.002 -0.001 10.428", "N 2.069 0.413 10.469", "N -0.003 -0.001 12.560", "Ti 2.068 0.413 12.568", "Ti -0.004 -0.002 14.700", "N 2.067 0.412 14.664", "Ti 2.067 0.412 16.691", "N -0.004 -0.002 16.851", "Hf -0.005 -0.002 19.083", "Hf 2.066 0.412 21.243"]}, "with 3 layers": {"neighbours_beneath_from_the_first_layer_up": ["1 N at 2.20 Å, and straight above N at a depth of 2.20 Å", "4 Hf at 3.32 Å, and straight above Ti at a depth of 4.86 Å", "4 Hf at 3.00 Å, and straight above Hf at a depth of 4.70 Å"], "Hirshfeld_moments_from_the_first_layer_up_muB": [0.27, 0.16, -0.4], "top_layer's_d_band_centre_within_-10_to_8_eV_of_the_Fermi_level_eV": 1.72, "work_function_eV": 4.3, "atoms_ang": ["Ti 0.000 0.000 2.000", "N 2.071 0.414 2.000", "N 0.000 0.000 4.112", "Ti 2.071 0.414 4.112", "Ti 0.000 0.000 6.228", "N 2.071 0.414 6.232", "N 0.000 0.000 8.322", "Ti 2.071 0.414 8.362", "Ti 0.000 0.000 10.433", "N 2.071 0.414 10.460", "N 0.000 0.000 12.563", "Ti 2.071 0.414 12.549", "Ti 0.000 0.000 14.704", "N 2.071 0.414 14.666", "Ti 2.071 0.414 16.721", "N 0.000 0.000 16.814", "Hf 0.000 0.000 19.014", "Hf 2.071 0.415 21.578", "Hf 4.142 0.829 23.715"]}}, "run_times": ["r²SCAN+rVV10 relaxation of a clean slab (16 atoms): 395 s on 16 vCPUs (Intel Xeon).", "r²SCAN+rVV10 relaxation of whole layers, with the search for lower states, in the DFT code, 6 runs (17 to 19 atoms): 461 to 1,874 s each on 16 vCPUs (AMD EPYC, Intel Xeon).", "r²SCAN+rVV10 relaxation of whole layers from a shifted start, with no symmetry, in the DFT code, 7 runs (17 to 19 atoms): 277 to 1,016 s each on 16 vCPUs (Intel Xeon).", "PBEsol relaxation of a clean slab (16 atoms): 13 s on 16 vCPUs (AMD EPYC).", "PBEsol relaxation of whole layers, with the search for lower states, in the DFT code, 3 runs (17 to 19 atoms): 401 to 719 s each on 16 vCPUs (Intel Xeon).", "PBEsol relaxation of whole layers from a shifted start, with no symmetry, in the DFT code, 3 runs (17 to 19 atoms): 94 to 300 s each on 16 vCPUs (Intel Xeon).", "rev-vdW-DF2 relaxation of a clean slab (16 atoms): 37 s on 16 vCPUs (Intel Xeon).", "rev-vdW-DF2 relaxation of whole layers, with the search for lower states, in the DFT code, 3 runs (17 to 19 atoms): 261 to 749 s each on 16 vCPUs (AMD EPYC, Intel Xeon).", "rev-vdW-DF2 relaxation of whole layers from a shifted start, with no symmetry, in the DFT code, 3 runs (17 to 19 atoms): 92 to 211 s each on 16 vCPUs (AMD EPYC, Intel Xeon).", "RPBE relaxation of a clean slab (16 atoms): 23 s on 16 vCPUs (AMD EPYC).", "RPBE relaxation of whole layers, with the search for lower states, in the DFT code, 3 runs (17 to 19 atoms): 307 to 823 s each on 16 vCPUs (AMD EPYC, Intel Xeon).", "RPBE relaxation of whole layers from a shifted start, with no symmetry, in the DFT code, 3 runs (17 to 19 atoms): 165 to 264 s each on 16 vCPUs (AMD EPYC, Intel Xeon).", "r²SCAN+rVV10 single point of a clean slab, with the search for lower states, in the DFT code (16 atoms): 161 s on 16 vCPUs (AMD EPYC).", "r²SCAN+rVV10 states of a free atom in the DFT code (1 atoms): 101 s on 8 vCPUs (AMD EPYC).", "r²SCAN+rVV10 relaxation of a bulk metal in the DFT code (2 atoms): 26 s on 8 vCPUs (AMD EPYC).", "PBEsol single point of a clean slab, with the search for lower states, in the DFT code (16 atoms): 175 s on 16 vCPUs (Intel Xeon).", "PBEsol states of a free atom in the DFT code (1 atoms): 37 s on 8 vCPUs (AMD EPYC).", "PBEsol relaxation of a bulk metal in the DFT code (2 atoms): 17 s on 8 vCPUs (AMD EPYC).", "rev-vdW-DF2 single point of a clean slab, with the search for lower states, in the DFT code (16 atoms): 163 s on 16 vCPUs (Intel Xeon).", "rev-vdW-DF2 states of a free atom in the DFT code (1 atoms): 42 s on 8 vCPUs (AMD EPYC).", "rev-vdW-DF2 relaxation of a bulk metal in the DFT code (2 atoms): 24 s on 8 vCPUs (AMD EPYC).", "RPBE single point of a clean slab, with the search for lower states, in the DFT code (16 atoms): 134 s on 16 vCPUs (AMD EPYC).", "RPBE states of a free atom in the DFT code (1 atoms): 24 s on 8 vCPUs (AMD EPYC).", "RPBE relaxation of a bulk metal in the DFT code (2 atoms): 18 s on 8 vCPUs (AMD EPYC)."]}